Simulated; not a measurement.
{"material": "Cmcm Y₃Ge₄(001) on Fd-3m Ge(111)", "family": "metals on semiconductors and insulators", "design": {"substrate": "Ge", "film": "Y3Ge4", "fit": 1}, "method": "One abrupt interface between two stoichiometric slabs in vacuum, at 0 K, with the film strained to the substrate. Indices are on the axes of each space group's standard setting. Each crystal was relaxed beforehand in r²SCAN+rVV10 in VASP. The learned potential PET-MAD ranked its faces and endings, and with D3 chose the arrangement, and but for magnetic metals and some other magnets set the film's thinning and inner displacements and each slab's far face, which DFT holds as they are. r²SCAN+rVV10 in our DFT code (PAW, 480 eV, dipole correction) relaxed up to 6 Å on each side of the interface, and the same atoms of each slab alone, for up to three pairs of endings. The values are those of the pair with the highest work of separation less the cost of its two cuts, which is the potential's less what the bare slabs gain in DFT. Band edges are those of the unstrained bulk crystals in HSE06, plus any spin–orbit shift from r²SCAN in VASP, lined up by the atoms' potentials in each slab's middle, and followed to the interface along any field there.", "check_against_measurements": {"summary": "The barriers were compared with published measurements on 249 pairs, whatever face was measured and with a pair's two barriers related by its measured gap, and were 0.45 eV off for electrons and 0.53 for holes (root mean square), with the largest misses on wide gaps. Their differences between two substrates under one metal beat predicting none, though for electrons only narrowly without the gaps of over 5 eV, but those between two metals on one substrate didn't: they were 0.44 eV off against 0.38, though 70% of those measured at 0.2 eV or more had the right sign. The works were compared with those of 62 pairs, mostly from liquid drops on ceramics or glass and then raised by 28% (the median by which the solid metals' calculated surface energies exceed their liquids' measured surface tensions), and were 0.76 J/m² too high on average, most of all on nitrides, SiC and diamond, and their differences were worse than predicting none (1.04 against 0.54 J/m²). The dipole is unchecked. Where two metals' barriers were calculated to differ by 0.65 eV or more, the measured difference was typically a third of that, so a ranking of metals is the calculation's, and may not hold in real contacts. The 25 electron barriers that were calculated at 0.6 eV or less, with 1.5 eV or more for holes, were 0.5 eV too low on average. About a fifth of the library was added after this comparison: most of its magnets, ordered alloys and semimetals, every crystal of over 24 atoms, and those with Pr, Nd or a noble gas. Eleven electron barriers with those metals, seven of them Cr's, were then 0.77 eV off, or 0.43 without Cr on BN, which was 2.2 eV too low. Three more were stopped unfinished.", "properties": {"electron barrier": {"bar": "missed, with an error in a change of substrate of 0.63 eV, against a bar of 0.40 and 1.31 for predicting no change", "least_change_taken_as_resolved": "0.65 eV"}, "hole barrier": {"bar": "missed, with an error in a change of substrate of 0.80 eV, against a bar of 0.40 and 1.71 for predicting no change", "least_change_taken_as_resolved": "0.8 eV"}}, "failed": {"a barrier's change between two metals on one substrate": "an error of 0.44 eV, against a bar of 0.40 and 0.38 for predicting no change", "work of separation": "an error in a change of 1.04 J/m², against a bar of 0.45 and 0.54 for predicting no change"}}, "known_limit": "Against measurements of liquid metals on crystals with a gap, this method's works of separation did worse than predicting no change. They are those of ideal, clean faces, and can be many times the measured ones, above all on diamond, SiC and nitrides. Our DFT code often warns that a k-mesh, which is shifted off Γ, lacks the crystal's symmetry. For 107 bulk crystals with that warning, the HSE06 gaps were within 0.1 eV of VASP's. Its effect on the slabs is untested.", "warnings": ["Nothing tests how far the two crystals would react in time, or whether this interface could be grown. Other faces, endings or oxygen contents can give very different values."], "caution": "Some of these results are doubtful; see the notes after them.", "substrate": {"formula": "Ge", "space_group": "Fd-3m", "lattice_lengths_A": [5.658, 5.658, 5.658], "face": "(111)", "cells_in_the_ending": 1, "outer_planes_before_relaxing": "Ge, Ge at 0.8 Å", "hse06_gap_eV": 0.67, "r2scan_rvv10_gap_without_spin_orbit_coupling_eV": 0.44, "spin_orbit_coupling_included": true, "bare_ionisation_energy_eV": 4.86, "bare_electron_affinity_eV": 4.19}, "film": {"formula": "Y3Ge4", "space_group": "Cmcm", "lattice_lengths_A": [4.066, 10.633, 14.208], "face": "(001)", "cells_in_the_ending": 1, "outer_planes_before_relaxing": "YGe, YGe at 2.2 Å", "on_the_relaxed_bare_face": "each element's outermost atom lies at a depth of 0.0 Å for Y and 0.0 Å for Ge", "note": "The lattice lengths are the unstrained crystal's, and the bare levels the strained film's.", "bare_work_function_eV": 2.88}, "fit": "4 cells of Y₃Ge₄(001) on 6 of Ge(111), with [100] along [10-1], in 83.2 Å² and 146 atoms; the film is strained by −1.6% and −2.2% in the plane and +1.7% along its normal", "values": {"electron_barrier_eV": 0.4, "hole_barrier_eV": 0.27, "work_of_separation_J_per_m2": 1.71, "shortest_distance_across_A": 2.56, "interface_dipole_eV": -1.71}, "standard_errors": {}, "definitions": {"electron_barrier_eV": "The substrate's conduction edge less the Fermi level.", "hole_barrier_eV": "The Fermi level less the substrate's valence edge.", "work_of_separation_J_per_m2": "The energy to part the interface into two relaxed slabs, with the film still strained.", "shortest_distance_across_A": "The shortest distance between an atom of the substrate and one of the film.", "interface_dipole_eV": "How far joining raises the film's levels against the substrate's, from where a common vacuum level puts them."}, "search": ["the learned potential PET-MAD, with D3's dispersion, relaxed 48 placings of 3 pairs of endings, and has a work of separation of 1.85 J/m² for this one", "Ge ends, before relaxing and in one cell of its face, in Ge, Ge at 0.8 Å", "Y₃Ge₄ ends, before relaxing and in one cell of its face, in YGe, YGe at 2.2 Å", "the far face of Ge, away from the interface, is capped with hydrogen, which the count of atoms includes"], "other_endings": ["in the same DFT with Y₃Ge₄ ending in YGe, Ge at 1.5 Å, YGe at 3.0 Å, which ranks 0.09 J/m² behind: electron barrier 0.67 eV, hole barrier 0.00 eV, dipole −0.78 eV and work of separation 1.68 J/m², with a bare work function of 4.08 eV for Y₃Ge₄ and Ge–Ge nearest across (its joined cell's furthest atom, of Ge, moved 0.27 Å; less sure, for charge in r²SCAN's own bands, a negative barrier and states deep in a bare slab's gap)", "in the same DFT with Y₃Ge₄ ending in Ge, YGe at 1.5 Å, which ranks 0.18 J/m² behind: electron barrier 0.76 eV, hole barrier −0.09 eV, dipole −0.49 eV and work of separation 1.47 J/m², with a bare work function of 4.46 eV for Y₃Ge₄ and Ge–Ge nearest across (its joined cell's furthest atom, of Ge, moved 0.51 Å; less sure, for charge in r²SCAN's own bands, a negative barrier and states deep in a bare slab's gap)"], "bonding": "shortest distance across 2.56 Å (Ge–Ge, the film's atom first); contacts within 1.17 times their covalent radii and 0.7 Å of both atoms' shortest: Ge–Ge 4.8 per nm² at 2.56–2.62 Å, Y–Ge 12.0 per nm² at 2.82–3.40 Å", "structure": {"cell_A": [[4.001, 0.0, 0.0], [0.0, 20.789, 0.0], [0.0, 0.0, 50.4]], "symbols": "Ge Ge Ge Ge Ge Ge Ge Ge Ge Ge Ge Ge Ge Ge H Ge Ge Ge Ge Ge Ge Ge Ge Ge Ge Ge Ge Ge Ge H Ge Ge Ge Ge Ge Ge Ge Ge Ge Ge Ge Ge Ge Ge H Ge Ge Ge Ge Ge Ge Ge Ge Ge Ge Ge Ge Ge Ge H Ge Ge Ge Ge Ge Ge Ge Ge Ge Ge Ge Ge Ge Ge H Ge Ge Ge Ge Ge Ge Ge Ge Ge Ge Ge Ge Ge Ge H Ge Y Ge Y Ge Ge Y Ge Y Ge Y Ge Ge Y Ge Y Ge Y Ge Ge Y Ge Y Ge Y Ge Ge Y Ge Y Ge Y Ge Ge Y Ge Y Ge Y Ge Ge Y Ge Y Ge Y Ge Ge Y Ge Y Ge Y Ge Ge Y", "substrate_atoms": 90, "positions_from_the_learned_potential_A": [[2.01, 1.16, 8.26], [0.01, 2.31, 9.04], [0.01, 2.31, 11.48], [0.01, 0.0, 12.31], [0.0, 0.0, 14.76], [2.0, 1.15, 15.57], [2.0, 1.15, 18.02], [0.0, 2.31, 18.84], [0.0, 2.31, 21.29], [0.0, 0.0, 22.11], [3.95, 0.02, 24.55], [1.92, 1.16, 25.39], [1.95, 1.12, 27.84], [3.87, 2.24, 28.8], [2.01, 1.16, 6.72], [0.01, 4.62, 8.26], [2.01, 5.78, 9.04], [2.01, 5.78, 11.48], [2.01, 3.47, 12.31], [2.0, 3.46, 14.76], [4.0, 4.62, 15.57], [4.0, 4.62, 18.02], [2.0, 5.77, 18.84], [2.0, 5.77, 21.29], [2.0, 3.46, 22.11], [1.88, 3.47, 24.57], [3.86, 4.63, 25.41], [3.67, 4.59, 27.88], [1.59, 5.86, 28.74], [0.01, 4.62, 6.72], [2.01, 8.09, 8.26], [0.01, 9.24, 9.04], [0.01, 9.24, 11.48], [0.01, 6.93, 12.31], [4.0, 6.93, 14.76], [2.0, 8.08, 15.57], [2.0, 8.08, 18.02], [0.0, 9.24, 18.84], [0.0, 9.24, 21.29], [4.0, 6.93, 22.11], [3.88, 6.94, 24.56], [1.87, 8.1, 25.35], [1.6, 8.12, 27.78], [3.58, 9.21, 28.7], [2.01, 8.09, 6.72], [0.01, 11.55, 8.26], [2.01, 12.71, 9.04], [2.01, 12.7, 11.48], [2.01, 10.39, 12.31], [2.0, 10.39, 14.76], [4.0, 11.55, 15.57], [4.0, 11.55, 18.02], [2.0, 12.7, 18.84], [2.0, 12.7, 21.29], [2.0, 10.39, 22.11], [2.05, 10.41, 24.55], [0.07, 11.56, 25.39], [0.04, 11.51, 27.84], [2.11, 12.64, 28.8], [0.01, 11.55, 6.72], [2.01, 15.02, 8.26], [0.01, 16.17, 9.04], [0.01, 16.17, 11.48], [0.01, 13.86, 12.31], [4.0, 13.86, 14.76], [2.0, 15.01, 15.57], [2.0, 15.01, 18.02], [0.0, 16.17, 18.84], [0.0, 16.17, 21.29], [4.0, 13.86, 22.11], [0.11, 13.86, 24.57], [2.13, 15.02, 25.41], [2.31, 14.98, 27.87], [0.4, 16.25, 28.74], [2.01, 15.02, 6.72], [0.01, 18.48, 8.26], [2.01, 19.64, 9.04], [2.01, 19.63, 11.48], [2.01, 17.32, 12.31], [2.0, 17.32, 14.76], [4.0, 18.48, 15.57], [4.0, 18.48, 18.02], [2.0, 19.63, 18.84], [2.0, 19.63, 21.29], [2.0, 17.32, 22.11], [2.12, 17.33, 24.55], [0.12, 18.5, 25.35], [0.38, 18.51, 27.78], [2.4, 19.6, 28.7], [0.01, 18.48, 6.72], [0.99, 13.8, 43.68], [2.99, 11.53, 42.58], [0.99, 9.28, 42.32], [2.99, 8.53, 40.29], [0.99, 10.91, 40.37], [0.99, 9.28, 38.31], [2.99, 11.48, 38.1], [0.99, 13.22, 36.72], [1.02, 9.78, 35.35], [3.0, 11.98, 35.16], [0.99, 12.74, 33.17], [3.06, 10.35, 33.14], [3.05, 12.11, 31.16], [1.15, 9.9, 30.93], [0.99, 3.41, 43.68], [2.99, 1.13, 42.58], [0.99, 19.67, 42.32], [2.99, 18.93, 40.29], [0.99, 0.52, 40.37], [0.99, 19.67, 38.31], [2.99, 1.08, 38.1], [0.99, 2.83, 36.72], [0.97, 20.18, 35.35], [2.99, 1.59, 35.17], [1.0, 2.35, 33.18], [2.93, 20.75, 33.14], [2.93, 1.72, 31.16], [0.84, 20.3, 30.94], [2.99, 19.0, 43.68], [0.99, 16.73, 42.58], [2.99, 14.48, 42.32], [0.99, 13.73, 40.29], [2.99, 16.11, 40.37], [2.99, 14.48, 38.31], [0.99, 16.67, 38.1], [2.99, 18.42, 36.72], [2.95, 15.0, 35.35], [0.94, 17.18, 35.13], [2.89, 17.91, 33.12], [0.84, 15.56, 33.04], [0.87, 17.24, 31.12], [2.79, 14.99, 30.91], [2.99, 8.61, 43.68], [0.99, 6.33, 42.58], [2.99, 4.08, 42.32], [0.99, 3.34, 40.29], [2.99, 5.72, 40.37], [2.99, 4.08, 38.31], [0.99, 6.28, 38.1], [2.99, 8.03, 36.72], [3.04, 4.61, 35.35], [1.05, 6.79, 35.13], [3.09, 7.52, 33.12], [1.15, 5.17, 33.04], [1.1, 6.85, 31.12], [3.2, 4.59, 30.91]], "relaxed_positions_A": [[2.01, 1.16, 8.26], [0.01, 2.31, 9.04], [0.01, 2.31, 11.48], [0.01, 0.0, 12.31], [0.0, 0.0, 14.76], [2.0, 1.15, 15.57], [2.0, 1.15, 18.02], [0.0, 2.31, 18.84], [0.0, 2.31, 21.29], [0.0, 0.0, 22.11], [3.95, 0.04, 24.55], [1.93, 1.19, 25.38], [1.95, 1.16, 27.82], [3.88, 2.26, 28.81], [2.01, 1.16, 6.72], [0.01, 4.62, 8.26], [2.01, 5.78, 9.04], [2.01, 5.78, 11.48], [2.01, 3.47, 12.31], [2.0, 3.46, 14.76], [4.0, 4.62, 15.57], [4.0, 4.62, 18.02], [2.0, 5.77, 18.84], [2.0, 5.77, 21.29], [2.0, 3.46, 22.11], [1.89, 3.49, 24.57], [3.87, 4.67, 25.4], [3.7, 4.61, 27.88], [1.6, 5.91, 28.75], [0.01, 4.62, 6.72], [2.01, 8.09, 8.26], [0.01, 9.24, 9.04], [0.01, 9.24, 11.48], [0.01, 6.93, 12.31], [4.0, 6.93, 14.76], [2.0, 8.08, 15.57], [2.0, 8.08, 18.02], [0.0, 9.24, 18.84], [0.0, 9.24, 21.29], [4.0, 6.93, 22.11], [3.91, 6.96, 24.55], [1.9, 8.12, 25.34], [1.63, 8.17, 27.77], [3.61, 9.27, 28.71], [2.01, 8.09, 6.72], [0.01, 11.55, 8.26], [2.01, 12.71, 9.04], [2.01, 12.7, 11.48], [2.01, 10.39, 12.31], [2.0, 10.39, 14.76], [4.0, 11.55, 15.57], [4.0, 11.55, 18.02], [2.0, 12.7, 18.84], [2.0, 12.7, 21.29], [2.0, 10.39, 22.11], [2.05, 10.44, 24.55], [0.07, 11.59, 25.38], [0.04, 11.56, 27.82], [2.11, 12.65, 28.81], [0.01, 11.55, 6.72], [2.01, 15.02, 8.26], [0.01, 16.17, 9.04], [0.01, 16.17, 11.48], [0.01, 13.86, 12.31], [4.0, 13.86, 14.76], [2.0, 15.01, 15.57], [2.0, 15.01, 18.02], [0.0, 16.17, 18.84], [0.0, 16.17, 21.29], [4.0, 13.86, 22.11], [0.1, 13.89, 24.57], [2.13, 15.06, 25.4], [2.29, 15.01, 27.88], [0.39, 16.31, 28.75], [2.01, 15.02, 6.72], [0.01, 18.48, 8.26], [2.01, 19.64, 9.04], [2.01, 19.63, 11.48], [2.01, 17.32, 12.31], [2.0, 17.32, 14.76], [4.0, 18.48, 15.57], [4.0, 18.48, 18.02], [2.0, 19.63, 18.84], [2.0, 19.63, 21.29], [2.0, 17.32, 22.11], [2.09, 17.36, 24.55], [0.1, 18.52, 25.34], [0.36, 18.57, 27.77], [2.39, 19.66, 28.71], [0.01, 18.48, 6.72], [0.99, 13.7, 43.71], [2.99, 11.42, 42.61], [0.99, 9.17, 42.35], [2.99, 8.43, 40.32], [0.99, 10.81, 40.4], [0.99, 9.17, 38.34], [2.99, 11.37, 38.13], [0.99, 13.12, 36.76], [1.04, 9.72, 35.39], [3.0, 11.93, 35.2], [1.0, 12.68, 33.2], [3.09, 10.27, 33.2], [3.04, 12.03, 31.17], [1.16, 9.86, 30.99], [0.99, 3.3, 43.71], [2.99, 1.03, 42.61], [0.99, 19.57, 42.35], [2.99, 18.82, 40.32], [0.99, 0.41, 40.4], [0.99, 19.57, 38.34], [2.99, 0.98, 38.13], [0.99, 2.72, 36.76], [0.95, 20.11, 35.39], [2.99, 1.53, 35.2], [0.99, 2.28, 33.21], [2.9, 20.67, 33.2], [2.95, 1.63, 31.17], [0.83, 20.25, 30.99], [2.99, 18.89, 43.71], [0.99, 16.62, 42.61], [2.99, 14.37, 42.35], [0.99, 13.62, 40.32], [2.99, 16.01, 40.4], [3.0, 14.37, 38.34], [0.99, 16.57, 38.13], [2.99, 18.31, 36.76], [2.94, 14.95, 35.38], [0.92, 17.12, 35.15], [2.87, 17.84, 33.14], [0.8, 15.49, 33.03], [0.86, 17.19, 31.11], [2.76, 14.91, 30.91], [2.99, 8.5, 43.71], [0.99, 6.23, 42.61], [2.99, 3.98, 42.35], [0.99, 3.23, 40.32], [2.99, 5.61, 40.4], [3.0, 3.98, 38.34], [0.99, 6.17, 38.13], [2.99, 7.92, 36.76], [3.05, 4.55, 35.39], [1.07, 6.72, 35.15], [3.12, 7.45, 33.14], [1.19, 5.1, 33.03], [1.13, 6.8, 31.11], [3.23, 4.51, 30.9]], "largest_force_eV_per_A": 0.02}, "notes_on_the_results": {"warnings": ["Alone, the slab of Ge has states deep in its gap, as a face that isn't fully reconstructed does. Its bare levels, the dipole and the work may therefore be far from a real surface's, and so may the line-up where the crystals hardly bond."]}, "run_times": ["structure search with the learned potential PET-MAD and D3 (146 atoms): 298 s on 16 vCPUs (AMD EPYC).", "r²SCAN+rVV10 potentials and edges of a bulk crystal in our DFT code (2 atoms): 3 s on 16 vCPUs (AMD EPYC).", "HSE06 band edges of a bulk crystal in our DFT code (2 atoms): 4 s on 16 vCPUs (AMD EPYC).", "r²SCAN+rVV10 relaxation of a slab in our DFT code, 7 runs (56 to 146 atoms): 70 to 914 s each on 16 vCPUs (AMD EPYC, Intel Xeon).", "r²SCAN+rVV10 single point of a slab in our DFT code, 3 runs (146 atoms): 166 to 198 s each on 60 vCPUs (AMD EPYC, Intel Xeon).", "r²SCAN+rVV10 single point of a slab in our DFT code, 4 runs (56 to 90 atoms): 48 to 158 s each on 16 vCPUs (AMD EPYC, Intel Xeon)."]}